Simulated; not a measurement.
{"material": "Pnma GeS(100) on Fm-3m LaN(100)", "family": "junctions of semiconductors and insulators", "design": {"substrate": "LaN", "film": "GeS", "fit": 1}, "method": "One abrupt interface between two stoichiometric slabs in vacuum, at 0 K, with the film strained to the substrate. Indices are on the axes of each space group's standard setting. Each crystal was relaxed beforehand in r²SCAN+rVV10 in VASP. The learned potential PET-MAD ranked its faces and endings, and with D3 chose the arrangement, and but for magnetic metals and some other magnets set the film's thinning and inner displacements and each slab's far face, which DFT holds as they are. r²SCAN+rVV10 in our DFT code (PAW, 480 eV, dipole correction) relaxed up to 6 Å on each side of the interface, and the same atoms of each slab alone, for up to three pairs of endings. The values are those of the pair with the highest work of separation less the cost of its two cuts, which is the potential's less what the bare slabs gain in DFT. Band edges are those of the unstrained bulk crystals in HSE06, plus any spin–orbit shift from r²SCAN in VASP, lined up by the atoms' potentials in each slab's middle, and followed to the interface along any field there.", "check_against_measurements": {"summary": "The valence offsets were compared with published measurements on 103 pairs, whatever face was measured, and the conduction offsets on 40, many of them derived from measured gaps. They were 0.91 and 0.93 eV off (root mean square). Half of the valence offsets were within 0.38 eV, but 19 missed by over 1 eV, and the worst by 3.9 eV. Sorted afterwards, those with a face that is said to be made neutral by a partly filled plane, or with a warning of a field, did no better than predicting no change, and those with a gap of over 6 eV were about 1.2 eV off. The work and the dipole are unchecked. About a fifth of the library was added after this comparison: most of its magnets, ordered alloys and semimetals, every crystal of over 24 atoms, and those with Pr, Nd or a noble gas.", "properties": {"valence offset": {"bar": "missed, with a mean error in a change of 0.92 eV, against a bar of 0.35 and 1.76 for predicting no change", "least_change_taken_as_resolved": "0.95 eV"}, "conduction offset": {"bar": "missed, with a mean error in a change of 0.70 eV, against a bar of 0.35 and 1.42 for predicting no change", "least_change_taken_as_resolved": "0.95 eV"}}}, "known_limit": "Our DFT code often warns that a k-mesh, which is shifted off Γ, lacks the crystal's symmetry. For 107 bulk crystals with that warning, the HSE06 gaps were within 0.1 eV of VASP's. Its effect on the slabs is untested.", "warnings": ["Nothing tests how far the two crystals would react in time, or whether this interface could be grown. Other faces, endings or oxygen contents can give very different values."], "substrate": {"formula": "LaN", "space_group": "Fm-3m", "lattice_lengths_A": [5.29, 5.29, 5.29], "face": "(100)", "cells_in_the_ending": 1, "outer_planes_before_relaxing": "LaN, LaN at 2.6 Å", "on_the_relaxed_bare_face": "each element's outermost atom lies at a depth of 0.0 Å for La and 0.2 Å for N", "hse06_gap_eV": 0.64, "r2scan_rvv10_gap_without_spin_orbit_coupling_eV": 0.13, "spin_orbit_coupling_included": true, "bare_ionisation_energy_eV": 3.42, "bare_electron_affinity_eV": 2.78}, "film": {"formula": "GeS", "space_group": "Pnma", "lattice_lengths_A": [10.519, 3.602, 4.409], "face": "(100)", "cells_in_the_ending": 1, "outer_planes_before_relaxing": "GeS, GeS at 2.5 Å", "on_the_relaxed_bare_face": "each element's outermost atom lies at a depth of 0.0 Å for Ge and 0.3 Å for S", "note": "The lattice lengths are the unstrained crystal's, and the bare levels the strained film's.", "hse06_gap_eV": 1.69, "r2scan_rvv10_gap_without_spin_orbit_coupling_eV": 1.3, "spin_orbit_coupling_included": true, "bare_ionisation_energy_eV": 5.21, "bare_electron_affinity_eV": 3.52}, "fit": "5 cells of GeS(100) on 6 of LaN(100), with [010] along [011], in 84.0 Å² and 208 atoms; the film is strained by +3.9% and +1.8% in the plane and −1.5% along its normal", "values": {"valence_offset_eV": 0.1, "conduction_offset_eV": 1.15, "work_of_separation_J_per_m2": 0.95, "shortest_distance_across_A": 1.89, "interface_dipole_eV": 1.9, "alignment": "between types I and II, as the two valence edges are nearly level"}, "standard_errors": {}, "definitions": {"valence_offset_eV": "The film's valence edge less the substrate's.", "conduction_offset_eV": "The film's conduction edge less the substrate's.", "work_of_separation_J_per_m2": "The energy to part the interface into two relaxed slabs, with the film still strained.", "shortest_distance_across_A": "The shortest distance between an atom of the substrate and one of the film.", "interface_dipole_eV": "How far joining raises the film's levels against the substrate's, from where a common vacuum level puts them."}, "search": ["the learned potential PET-MAD, with D3's dispersion, relaxed 32 placings, and has a work of separation of 1.03 J/m² for this one", "LaN ends, before relaxing and in one cell of its face, in LaN, LaN at 2.6 Å", "GeS ends, before relaxing and in one cell of its face, in GeS, GeS at 2.5 Å"], "other_endings": [], "bonding": "shortest distance across 1.89 Å (Ge–N, the film's atom first); contacts within 1.17 times their covalent radii and 0.7 Å of both atoms' shortest: Ge–N 2.4 per nm² at 1.89–1.95 Å, S–La 6.0 per nm² at 2.89–3.40 Å, Ge–La 4.8 per nm² at 3.35–3.47 Å", "structure": {"cell_A": [[3.741, 0.0, 0.0], [0.0, 22.444, 0.0], [0.0, 0.0, 60.48]], "symbols": "La N La N La N La N La N La N La N La N La N La N La N La N La N La N La N La N La N La N La N La N La N La N La N La N La N La N La N La N La N La N La N La N La N La N La N La N La N La N La N La N La N La N La N La N La N La N La N La N La N La N La N La N La N La N Ge S S Ge Ge S S Ge Ge S S Ge Ge S S Ge Ge S S Ge Ge S S Ge Ge S S Ge Ge S S Ge Ge S S Ge Ge S S Ge Ge S S Ge Ge S S Ge Ge S S Ge Ge S S Ge Ge S S Ge Ge S S Ge Ge S S Ge Ge S S Ge Ge S S Ge Ge S S Ge Ge S S Ge Ge S S Ge Ge S S Ge Ge S S Ge Ge S S Ge", "substrate_atoms": 108, "positions_from_the_learned_potential_A": [[0.0, 0.0, 6.68], [1.86, 1.86, 6.77], [1.87, 1.87, 9.21], [3.74, 0.0, 9.12], [0.0, 0.0, 11.8], [1.87, 1.87, 11.8], [1.87, 1.87, 14.44], [0.0, 0.0, 14.44], [0.0, 0.0, 17.09], [1.87, 1.87, 17.09], [1.87, 1.87, 19.73], [0.0, -0.0, 19.73], [0.0, 0.0, 22.38], [1.87, 1.87, 22.38], [1.88, 1.89, 24.95], [0.0, 0.02, 25.04], [0.01, 0.2, 27.63], [1.86, 1.92, 27.36], [0.0, 3.74, 6.68], [1.86, 5.6, 6.77], [1.87, 5.61, 9.21], [3.74, 3.74, 9.12], [0.0, 3.74, 11.8], [1.87, 5.61, 11.8], [1.87, 5.61, 14.44], [-0.0, 3.74, 14.44], [-0.0, 3.74, 17.09], [1.87, 5.61, 17.09], [1.87, 5.61, 19.73], [0.0, 3.74, 19.73], [-0.0, 3.74, 22.38], [1.87, 5.61, 22.38], [1.88, 5.57, 24.92], [0.01, 3.74, 25.0], [0.02, 3.77, 27.54], [1.86, 5.64, 27.3], [0.0, 7.48, 6.68], [1.86, 9.34, 6.77], [1.87, 9.35, 9.21], [3.74, 7.48, 9.12], [0.0, 7.48, 11.8], [1.87, 9.35, 11.8], [1.87, 9.35, 14.44], [-0.0, 7.48, 14.44], [-0.0, 7.48, 17.09], [1.87, 9.35, 17.09], [1.87, 9.35, 19.73], [0.0, 7.48, 19.73], [-0.0, 7.48, 22.38], [1.87, 9.35, 22.38], [1.87, 9.25, 24.91], [0.0, 7.49, 24.94], [0.01, 7.35, 27.52], [1.87, 9.27, 27.33], [0.0, 11.22, 6.68], [1.86, 13.08, 6.77], [1.87, 13.09, 9.21], [3.74, 11.22, 9.12], [0.0, 11.22, 11.8], [1.87, 13.09, 11.8], [1.87, 13.09, 14.44], [-0.0, 11.22, 14.44], [-0.0, 11.22, 17.09], [1.87, 13.09, 17.09], [1.87, 13.09, 19.73], [0.0, 11.22, 19.73], [-0.0, 11.22, 22.38], [1.87, 13.09, 22.38], [1.87, 13.04, 24.96], [0.0, 11.28, 24.99], [3.74, 10.94, 27.49], [1.87, 12.87, 27.69], [0.0, 14.96, 6.68], [1.86, 16.82, 6.77], [1.87, 16.83, 9.21], [3.74, 14.97, 9.12], [0.0, 14.96, 11.8], [1.87, 16.83, 11.8], [1.87, 16.83, 14.44], [-0.0, 14.96, 14.44], [-0.0, 14.96, 17.09], [1.87, 16.83, 17.09], [1.87, 16.83, 19.73], [0.0, 14.96, 19.73], [-0.0, 14.96, 22.38], [1.87, 16.83, 22.38], [1.87, 16.91, 25.03], [0.0, 14.95, 25.09], [3.74, 14.95, 27.55], [1.86, 16.61, 27.61], [0.0, 18.71, 6.68], [1.86, 20.56, 6.77], [1.87, 20.57, 9.21], [3.74, 18.71, 9.12], [0.0, 18.7, 11.8], [1.87, 20.57, 11.8], [1.87, 20.57, 14.44], [-0.0, 18.7, 14.44], [-0.0, 18.7, 17.09], [1.87, 20.57, 17.09], [1.87, 20.57, 19.73], [0.0, 18.7, 19.73], [-0.0, 18.7, 22.38], [1.87, 20.57, 22.38], [1.87, 20.65, 24.98], [3.74, 18.68, 25.08], [3.74, 19.05, 27.68], [1.85, 20.59, 27.41], [3.72, 11.02, 53.8], [1.85, 9.44, 53.49], [3.73, 11.67, 51.5], [1.85, 13.24, 51.19], [3.72, 9.84, 48.55], [1.86, 11.41, 48.24], [3.72, 13.66, 46.22], [1.86, 12.08, 45.91], [3.71, 10.95, 43.36], [1.84, 9.38, 43.05], [3.69, 11.61, 41.03], [1.82, 13.19, 40.73], [3.72, 9.84, 38.18], [1.86, 11.41, 37.87], [3.72, 13.66, 35.85], [1.86, 12.08, 35.54], [3.67, 11.11, 32.85], [1.82, 9.47, 32.77], [3.69, 11.39, 30.35], [1.85, 13.04, 29.58], [3.72, 6.53, 53.8], [1.85, 4.95, 53.49], [3.73, 7.18, 51.5], [1.85, 8.75, 51.19], [3.72, 5.35, 48.55], [1.86, 6.92, 48.24], [3.72, 9.17, 46.22], [1.86, 7.6, 45.91], [3.71, 6.46, 43.36], [1.84, 4.89, 43.05], [3.69, 7.12, 41.03], [1.82, 8.7, 40.73], [3.72, 5.35, 38.18], [1.86, 6.92, 37.87], [3.72, 9.17, 35.85], [1.86, 7.6, 35.54], [3.69, 6.51, 32.83], [1.83, 4.87, 32.6], [3.68, 7.25, 30.56], [1.82, 9.04, 30.4], [3.72, 2.04, 53.8], [1.85, 0.46, 53.49], [3.73, 2.69, 51.5], [1.85, 4.26, 51.19], [3.72, 0.86, 48.55], [1.86, 2.43, 48.24], [3.72, 4.68, 46.22], [1.86, 3.11, 45.91], [3.71, 1.97, 43.36], [1.84, 0.4, 43.05], [3.69, 2.63, 41.03], [1.82, 4.22, 40.73], [3.72, 0.86, 38.18], [1.86, 2.43, 37.87], [3.72, 4.68, 35.85], [1.86, 3.11, 35.54], [3.72, 1.71, 33.01], [1.86, 0.19, 32.62], [3.72, 2.49, 30.64], [1.86, 4.08, 30.41], [3.72, 19.99, 53.8], [1.85, 18.42, 53.49], [3.73, 20.64, 51.5], [1.85, 22.22, 51.19], [3.72, 18.82, 48.55], [1.86, 20.39, 48.24], [3.72, 0.19, 46.22], [1.86, 21.06, 45.91], [3.71, 19.92, 43.36], [1.84, 18.35, 43.05], [3.69, 20.59, 41.03], [1.82, 22.17, 40.73], [3.72, 18.82, 38.18], [1.86, 20.39, 37.87], [3.72, 0.19, 35.85], [1.86, 21.06, 35.54], [3.72, 19.52, 33.16], [1.85, 18.13, 32.7], [3.73, 20.43, 30.56], [1.86, 21.91, 30.32], [3.72, 15.5, 53.8], [1.85, 13.93, 53.49], [3.73, 16.15, 51.5], [1.85, 17.73, 51.19], [3.72, 14.33, 48.55], [1.86, 15.9, 48.24], [3.72, 18.15, 46.22], [1.86, 16.57, 45.91], [3.71, 15.44, 43.36], [1.84, 13.87, 43.05], [3.69, 16.1, 41.03], [1.82, 17.68, 40.73], [3.72, 14.33, 38.18], [1.86, 15.9, 37.87], [3.72, 18.15, 35.85], [1.86, 16.57, 35.54], [3.71, 15.21, 32.99], [1.84, 13.74, 32.72], [3.72, 15.85, 30.35], [1.86, 17.16, 29.47]], "relaxed_positions_A": [[0.0, 0.0, 6.68], [1.86, 1.86, 6.77], [1.87, 1.87, 9.21], [3.74, 0.0, 9.12], [0.0, 0.0, 11.8], [1.87, 1.87, 11.8], [1.87, 1.87, 14.44], [0.0, 0.0, 14.44], [0.0, 0.0, 17.09], [1.87, 1.87, 17.09], [1.87, 1.87, 19.73], [0.0, 0.0, 19.73], [0.0, 0.0, 22.38], [1.87, 1.87, 22.38], [1.88, 1.89, 25.04], [0.0, 0.01, 25.11], [0.01, 0.23, 27.78], [1.84, 1.93, 27.43], [0.0, 3.74, 6.68], [1.86, 5.6, 6.77], [1.87, 5.61, 9.21], [3.74, 3.74, 9.12], [0.0, 3.74, 11.8], [1.87, 5.61, 11.8], [1.87, 5.61, 14.44], [0.0, 3.74, 14.44], [0.0, 3.74, 17.09], [1.87, 5.61, 17.09], [1.87, 5.61, 19.73], [0.0, 3.74, 19.73], [0.0, 3.74, 22.38], [1.87, 5.61, 22.38], [1.88, 5.58, 24.98], [0.01, 3.74, 25.09], [0.04, 3.8, 27.63], [1.83, 5.66, 27.35], [0.0, 7.48, 6.68], [1.86, 9.34, 6.77], [1.87, 9.35, 9.21], [3.74, 7.48, 9.12], [0.0, 7.48, 11.8], [1.87, 9.35, 11.8], [1.87, 9.35, 14.44], [0.0, 7.48, 14.44], [0.0, 7.48, 17.09], [1.87, 9.35, 17.09], [1.87, 9.35, 19.73], [0.0, 7.48, 19.73], [0.0, 7.48, 22.38], [1.87, 9.35, 22.38], [1.87, 9.24, 24.97], [-0.0, 7.5, 24.98], [0.01, 7.36, 27.63], [1.85, 9.25, 27.34], [0.0, 11.22, 6.68], [1.86, 13.08, 6.77], [1.87, 13.09, 9.21], [3.74, 11.22, 9.12], [0.0, 11.22, 11.8], [1.87, 13.09, 11.8], [1.87, 13.09, 14.44], [0.0, 11.22, 14.44], [0.0, 11.22, 17.09], [1.87, 13.09, 17.09], [1.87, 13.09, 19.73], [0.0, 11.22, 19.73], [0.0, 11.22, 22.38], [1.87, 13.09, 22.38], [1.86, 13.03, 25.07], [-0.01, 11.34, 25.06], [3.73, 10.93, 27.61], [1.86, 12.8, 27.78], [0.0, 14.96, 6.68], [1.86, 16.82, 6.77], [1.87, 16.83, 9.21], [3.74, 14.97, 9.12], [0.0, 14.96, 11.8], [1.87, 16.83, 11.8], [1.87, 16.83, 14.44], [0.0, 14.96, 14.44], [0.0, 14.96, 17.09], [1.87, 16.83, 17.09], [1.87, 16.83, 19.73], [0.0, 14.96, 19.73], [0.0, 14.96, 22.38], [1.87, 16.83, 22.38], [1.86, 16.92, 25.15], [-0.01, 14.98, 25.25], [3.73, 14.99, 27.68], [1.86, 16.65, 27.73], [0.0, 18.71, 6.68], [1.86, 20.56, 6.77], [1.87, 20.57, 9.21], [3.74, 18.71, 9.12], [0.0, 18.7, 11.8], [1.87, 20.57, 11.8], [1.87, 20.57, 14.44], [0.0, 18.7, 14.44], [0.0, 18.7, 17.09], [1.87, 20.57, 17.09], [1.87, 20.57, 19.73], [0.0, 18.7, 19.73], [0.0, 18.7, 22.38], [1.87, 20.57, 22.38], [1.87, 20.67, 25.08], [3.73, 18.68, 25.2], [3.73, 19.07, 27.8], [1.85, 20.61, 27.49], [3.72, 11.05, 53.86], [1.85, 9.48, 53.55], [3.73, 11.7, 51.55], [1.85, 13.28, 51.25], [3.72, 9.88, 48.6], [1.86, 11.45, 48.29], [3.72, 13.7, 46.27], [1.86, 12.12, 45.97], [3.71, 10.98, 43.42], [1.84, 9.42, 43.11], [3.69, 11.65, 41.09], [1.82, 13.23, 40.79], [3.72, 9.88, 38.23], [1.86, 11.45, 37.93], [3.72, 13.7, 35.91], [1.86, 12.12, 35.6], [3.72, 11.2, 32.92], [1.86, 9.53, 32.89], [3.72, 11.4, 30.46], [1.86, 13.03, 29.66], [3.72, 6.56, 53.86], [1.85, 4.99, 53.55], [3.73, 7.22, 51.55], [1.85, 8.79, 51.25], [3.72, 5.39, 48.6], [1.86, 6.96, 48.29], [3.72, 9.21, 46.27], [1.86, 7.63, 45.97], [3.71, 6.5, 43.42], [1.84, 4.93, 43.11], [3.69, 7.16, 41.09], [1.82, 8.74, 40.79], [3.72, 5.39, 38.23], [1.86, 6.96, 37.93], [3.72, 9.21, 35.91], [1.86, 7.63, 35.6], [3.73, 6.39, 33.0], [1.86, 4.76, 32.73], [3.72, 7.22, 30.75], [1.85, 8.95, 30.59], [3.72, 2.08, 53.86], [1.85, 0.5, 53.55], [3.73, 2.73, 51.55], [1.85, 4.3, 51.25], [3.72, 0.9, 48.6], [1.86, 2.47, 48.29], [3.72, 4.72, 46.27], [1.86, 3.14, 45.97], [3.71, 2.01, 43.42], [1.84, 0.44, 43.11], [3.69, 2.67, 41.09], [1.82, 4.25, 40.79], [3.72, 0.9, 38.23], [1.86, 2.47, 37.93], [3.72, 4.72, 35.91], [1.86, 3.14, 35.6], [3.73, 1.68, 33.13], [1.86, 0.15, 32.77], [3.74, 2.39, 30.73], [1.87, 3.97, 30.53], [3.72, 20.03, 53.86], [1.85, 18.45, 53.55], [3.73, 20.68, 51.55], [1.85, 22.25, 51.25], [3.72, 18.85, 48.6], [1.86, 20.43, 48.29], [3.72, 0.23, 46.27], [1.86, 21.1, 45.97], [3.71, 19.96, 43.42], [1.84, 18.39, 43.11], [3.69, 20.63, 41.09], [1.82, 22.21, 40.79], [3.72, 18.85, 38.23], [1.86, 20.43, 37.93], [3.72, 0.23, 35.91], [1.86, 21.1, 35.6], [3.73, 19.54, 33.29], [1.86, 18.14, 32.83], [3.73, 20.41, 30.68], [1.86, 21.9, 30.47], [3.72, 15.54, 53.86], [1.85, 13.96, 53.55], [3.73, 16.19, 51.55], [1.85, 17.76, 51.25], [3.72, 14.37, 48.6], [1.86, 15.94, 48.29], [3.72, 18.19, 46.27], [1.86, 16.61, 45.97], [3.71, 15.47, 43.42], [1.84, 13.9, 43.11], [3.69, 16.14, 41.09], [1.82, 17.72, 40.79], [3.72, 14.37, 38.23], [1.86, 15.94, 37.93], [3.72, 18.19, 35.91], [1.86, 16.61, 35.6], [3.73, 15.21, 33.14], [1.86, 13.74, 32.84], [3.73, 15.88, 30.48], [1.86, 17.18, 29.6]], "largest_force_eV_per_A": 0.07}, "run_times": ["structure search with the learned potential PET-MAD and D3 (208 atoms): 319 s on 16 vCPUs (AMD EPYC).", "r²SCAN+rVV10 potentials and edges of a bulk crystal in our DFT code, 2 runs (2 to 8 atoms): 3 to 6 s each on 16 vCPUs (AMD EPYC, Intel Xeon).", "HSE06 band edges of a bulk crystal in our DFT code, 2 runs (2 to 8 atoms): 4 to 6 s each on 16 vCPUs (AMD EPYC).", "r²SCAN+rVV10 relaxation of a slab in our DFT code, 3 runs (100 to 208 atoms): 365 to 2,765 s each on 16 vCPUs (Intel Xeon).", "r²SCAN+rVV10 single point of a slab in our DFT code (208 atoms): 461 s on 60 vCPUs (Intel Xeon).", "r²SCAN+rVV10 single point of a slab in our DFT code, 2 runs (100 to 108 atoms): 102 to 184 s each on 16 vCPUs (Intel Xeon)."]}